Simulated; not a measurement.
{"formula": "CrPSe3", "space_group": "Pnma", "property": "effective masses", "method": {"name": "r²SCAN+rVV10 without spin–orbit coupling or phonons, as the bare bands' conductivity masses, averaged over each edge's carriers at 300 K", "program": "The DFT code and BoltzTraP2 26.3.1", "known_error": "We have no test on magnets, whose masses depend strongly on the functional."}, "notes": ["A carrier's mass is the harmonic mean over directions.", "The distance to the next band is the least at one k-point, among the states within 0.1 eV of the edge.", "A density-of-states mass is that of one band with both spins which would hold as many carriers.", "The moments are held in their order, which a real crystal may have lost at 300 K. Another order, even of nearly the same energy, can halve or double a heavy mass.", "The remaining notes are on the crystal's structure and ground state.", "r²SCAN+rVV10 can choose the wrong magnetic order, or give one to a crystal that really has none."], "caution": "Some of these results are doubtful; see the notes after them.", "structure": {"cell": {"a": 9.393, "b": 3.582, "c": 13.28}, "sites": [["Cr", "4c", 0.1508, 0.25, 0.0432], ["P", "4c", 0.0636, 0.25, 0.6407], ["Se", "4c", 0.0039, 0.25, 0.8879], ["Se", "4c", 0.1696, 0.25, 0.4839], ["Se", "4c", 0.2941, 0.25, 0.2067]], "relaxed_in": "r²SCAN+rVV10", "starting_structure": "a guess, made by putting other elements into another crystal's structure, and relaxing or resizing it with learned potentials"}, "values": {"electron_mass_mₑ": 0.41, "electron_masses_by_direction_mₑ": {"along b": 0.15, "along a": 2.2, "along c": 3.2}, "electron_density_of_states_mass_mₑ": 0.7, "effective_density_of_conduction_states_at_300_K_per_cm3": 1.5e+19, "conduction_bottom_at": "Γ", "distance_to_the_next_conduction_band_of_its_spin_eV": 0.0, "distance_to_the_conduction_bottom_of_the_other_spin_eV": 0.04, "hole_mass_mₑ": 0.96, "hole_masses_by_direction_mₑ": {"along b": 0.68, "along a": 0.68, "along c": 5.3}, "hole_density_of_states_mass_mₑ": 0.89, "effective_density_of_valence_states_at_300_K_per_cm3": 2.1e+19, "valence_top_at": "Γ", "distance_to_the_next_valence_band_of_its_spin_eV": 0.0, "distance_to_the_valence_top_of_the_other_spin_eV": 0.21}, "ground_state": {"method": "r²SCAN+rVV10", "program": "dft", "energy_above_hull_meV_per_atom": 58, "magnetic_order": "ferromagnetic"}, "notes_on_the_results": {"notes": ["The gap of these bands, 0.24 eV, is well under HSE06's, 0.69, but HSE06 can overstate the gaps of such compounds, so either may be the nearer.", "The real crystal may be a metal, without these band edges.", "The remaining notes are on the crystal's structure and ground state.", "Calculated moments can open a gap as narrow as this crystal's in one that is really a metal, as r²SCAN's do in TaSe₂, though a real gap may also be wider."]}, "run_times": {"this_property": ["r²SCAN+rVV10 single point with band energies, 6 runs (20 atoms, 128 k-points, spin-polarised): from 53 s (bands at 36 k-points) to 2.9 min (bands at 320 k-points) on 16 vCPUs (Intel Xeon), summing to 12 min.", "BoltzTraP2, band interpolation and Boltzmann transport (20 atoms, 15 bands, 608 irreducible k-points): 20 s on 4 vCPUs (AMD EPYC).", "Together these used 3.2 vCPU-hours."]}}